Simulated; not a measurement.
{"material": "amorphous Al₆₆Si₃₄ oxide", "family": "silicate, aluminate and oxynitride glasses", "design": {"Al": 66, "Mg": 0, "Sr": 0, "La": 0, "Y": 0, "Sc": 0, "Ta": 0, "Ti": 0, "nitrogen": 0}, "nominal_atomic_percent": {"Al": 24.72, "Si": 12.73, "O": 62.55}, "method": "One small cell of this glass, which a learned potential quenched from the melt. r²SCAN in the DFT code relaxed the atoms without spin, in a cell whose volume the potential had set, and HSE06 was run on the result. A gap lies between a cell's highest filled and lowest empty levels at Γ, so tail and defect states count. The formation energy is from the elements' crystals and O₂ and N₂ molecules, with no correction. The quench is many orders of magnitude faster than any real melt's, and the glass has no hydrogen or pores, so a deposited film may be denser or lighter. This composition may crystallise or unmix when it is really melted.", "check_against_measurements": "None of these values has been checked against measurements.", "atoms_in_the_cell": {"Al": 20, "O": 50, "Si": 10}, "shows_crystalline_order": false, "formation_energy_ev_per_atom": -3.059, "r2scan_gap_ev": 4.993, "hse06_gap_ev": 6.097, "relaxation": {"converged": true, "steps": 6, "energy_change_ev": -0.074, "largest_force_left_ev_per_angstrom": 0.052}, "structure_from_the_learned_potential": {"cubic_cell_side_angstrom": 10.026, "positions_angstrom": {"Al": [[7.383, 3.528, 6.221], [7.775, 1.86, 2.163], [10.02, 1.267, 4.456], [7.263, 4.841, 0.93], [0.196, 4.579, 9.965], [5.018, 8.23, 5.004], [9.215, 1.671, 7.376], [7.875, 6.561, 5.692], [5.128, 1.441, 1.502], [2.914, 9.891, 1.211], [8.529, 4.032, 3.553], [7.285, 5.455, 8.425], [0.033, 4.77, 6.874], [7.196, 8.449, 8.141], [2.438, 5.596, 8.873], [4.83, 4.018, 8.644], [1.381, 7.125, 1.656], [5.076, 6.276, 6.901], [4.37, 0.415, 8.547], [9.666, 8.809, 5.699]], "O": [[2.344, 7.283, 8.408], [8.853, 2.274, 3.646], [8.565, 5.731, 7.171], [6.216, 4.495, 7.204], [6.12, 4.686, 9.652], [8.543, 5.02, 9.708], [7.27, 6.347, 1.729], [6.122, 6.899, 5.503], [9.819, 5.07, 3.158], [6.76, 1.518, 0.48], [7.661, 8.865, 2.28], [3.881, 5.235, 7.728], [4.249, 2.249, 4.476], [0.983, 4.642, 8.333], [6.677, 2.189, 5.406], [2.725, 3.517, 2.564], [4.957, 3.168, 1.478], [0.964, 5.335, 5.551], [5.044, 2.169, 8.512], [1.615, 1.746, 4.191], [9.312, 7.168, 4.766], [1.594, 6.854, 3.357], [7.73, 4.774, 4.929], [9.68, 9.636, 3.83], [7.6, 2.21, 7.933], [0.142, 8.31, 1.5], [3.913, 7.645, 6.326], [2.911, 8.119, 1.391], [9.13, 0.762, 1.49], [9.608, 0.616, 6.054], [9.787, 1.063, 8.86], [5.406, 9.909, 5.107], [5.443, 7.979, 1.021], [0.169, 2.974, 0.6], [9.256, 3.233, 6.532], [6.169, 9.993, 8.327], [6.239, 1.257, 2.95], [1.527, 0.625, 0.679], [6.254, 6.944, 8.09], [3.545, 0.938, 2.484], [4.062, 5.747, 1.839], [3.367, 4.246, 9.861], [8.187, 8.35, 6.67], [1.272, 8.462, 6.249], [3.148, 9.712, 7.679], [4.29, 0.39, 0.256], [7.767, 8.218, 9.768], [4.488, 7.828, 3.453], [1.351, 5.81, 0.494], [7.618, 3.625, 2.081]], "Si": [[9.218, 9.279, 2.298], [0.208, 1.404, 0.32], [5.641, 1.358, 4.538], [6.556, 1.507, 8.893], [4.294, 7.343, 1.975], [3.735, 4.193, 1.454], [2.568, 8.269, 7.164], [7.075, 7.822, 1.144], [0.484, 6.096, 4.215], [2.971, 2.157, 3.471]]}}, "structure_relaxed_by_dft": {"cubic_cell_side_angstrom": 10.026, "positions_angstrom": {"Al": [[7.383, 3.563, 6.141], [7.773, 1.86, 2.166], [0.001, 1.28, 4.445], [7.233, 4.841, 0.912], [0.186, 4.599, 9.958], [5.006, 8.224, 5.0], [9.248, 1.67, 7.391], [7.875, 6.572, 5.667], [5.118, 1.435, 1.522], [2.91, 9.888, 1.255], [8.557, 4.065, 3.499], [7.293, 5.436, 8.399], [0.017, 4.782, 6.863], [7.189, 8.43, 8.156], [2.441, 5.574, 8.855], [4.837, 4.005, 8.624], [1.374, 7.115, 1.667], [5.07, 6.284, 6.897], [4.347, 0.414, 8.553], [9.664, 8.81, 5.715]], "O": [[2.36, 7.266, 8.42], [8.856, 2.298, 3.639], [8.56, 5.755, 7.146], [6.24, 4.462, 7.196], [6.098, 4.704, 9.636], [8.527, 5.03, 9.698], [7.276, 6.343, 1.723], [6.117, 6.895, 5.503], [9.82, 5.133, 3.101], [6.736, 1.475, 0.516], [7.671, 8.836, 2.313], [3.887, 5.207, 7.699], [4.26, 2.29, 4.475], [0.97, 4.638, 8.325], [6.676, 2.169, 5.437], [2.717, 3.519, 2.548], [4.957, 3.162, 1.476], [0.933, 5.321, 5.522], [5.057, 2.151, 8.527], [1.622, 1.776, 4.201], [9.306, 7.191, 4.757], [1.605, 6.884, 3.373], [7.748, 4.794, 4.878], [9.711, 9.656, 3.798], [7.661, 2.114, 8.038], [0.125, 8.29, 1.485], [3.91, 7.65, 6.336], [2.91, 8.109, 1.393], [9.108, 0.764, 1.464], [9.623, 0.624, 6.046], [9.942, 1.066, 8.835], [5.371, 9.909, 5.11], [5.448, 7.98, 1.03], [0.162, 2.998, 0.605], [9.212, 3.239, 6.545], [6.129, 9.962, 8.356], [6.244, 1.26, 2.97], [1.524, 0.665, 0.795], [6.247, 6.927, 8.1], [3.566, 0.934, 2.521], [4.074, 5.737, 1.804], [3.355, 4.218, 9.845], [8.171, 8.373, 6.679], [1.261, 8.438, 6.262], [3.115, 9.716, 7.693], [4.265, 0.39, 0.27], [7.767, 8.247, 9.784], [4.482, 7.808, 3.451], [1.363, 5.807, 0.494], [7.626, 3.623, 2.049]], "Si": [[9.228, 9.28, 2.284], [0.229, 1.426, 0.329], [5.629, 1.367, 4.555], [6.554, 1.459, 8.927], [4.295, 7.334, 1.972], [3.728, 4.181, 1.438], [2.561, 8.264, 7.177], [7.078, 7.825, 1.154], [0.48, 6.115, 4.198], [2.972, 2.177, 3.477]]}}, "run_times": ["a learned potential's quench at 7 K/ps in LAMMPS, 4 melts to a run, 4 runs (398 to 403 atoms): 3,167 to 3,289 s each on 4 vCPUs (Intel Xeon).", "a learned potential's quench of 6 small cells in LAMMPS (80 atoms): 170 s on 4 vCPUs (Intel Xeon).", "r²SCAN relaxation, 6 runs (80 to 83 atoms): 14 to 35 s each on 16 vCPUs (AMD EPYC).", "r²SCAN single point, 6 runs (80 to 83 atoms): 6 to 9 s each on 16 vCPUs (AMD EPYC, Intel Xeon).", "HSE06 single point, 6 runs (80 to 83 atoms): 12 to 26 s each on 16 vCPUs (AMD EPYC)."]}